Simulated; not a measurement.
{"material": "Pnma Ni₃B(001) on P-1 HfZrO₄(101) [baddeleyite (-101)]", "family": "metals on semiconductors and insulators", "design": {"substrate": "HfZrO4", "film": "Ni3B", "fit": 1}, "method": "One abrupt interface between two stoichiometric slabs in vacuum, at 0 K, with the film strained to the substrate. Indices are on the axes of each space group's standard setting. Each crystal was relaxed beforehand in r²SCAN+rVV10 in VASP. The learned potential PET-MAD ranked its faces and endings, and with D3 chose the arrangement, and but for magnetic metals and some other magnets set the film's thinning and inner displacements and each slab's far face, which DFT holds as they are. r²SCAN+rVV10 in our DFT code (PAW, 480 eV, dipole correction) relaxed up to 6 Å on each side of the interface, and the same atoms of each slab alone, for up to three pairs of endings. The values are those of the pair with the highest work of separation less the cost of its two cuts, which is the potential's less what the bare slabs gain in DFT. Band edges are those of the unstrained bulk crystals in HSE06, plus any spin–orbit shift from r²SCAN in VASP, lined up by the atoms' potentials in each slab's middle, and followed to the interface along any field there.", "check_against_measurements": {"summary": "The barriers were compared with published measurements on 249 pairs, whatever face was measured and with a pair's two barriers related by its measured gap, and were 0.45 eV off for electrons and 0.53 for holes (root mean square), with the largest misses on wide gaps. Their differences between two substrates under one metal beat predicting none, though for electrons only narrowly without the gaps of over 5 eV, but those between two metals on one substrate didn't: they were 0.44 eV off against 0.38, though 70% of those measured at 0.2 eV or more had the right sign. The works were compared with those of 62 pairs, mostly from liquid drops on ceramics or glass and then raised by 28% (the median by which the solid metals' calculated surface energies exceed their liquids' measured surface tensions), and were 0.76 J/m² too high on average, most of all on nitrides, SiC and diamond, and their differences were worse than predicting none (1.04 against 0.54 J/m²). The dipole is unchecked. Where two metals' barriers were calculated to differ by 0.65 eV or more, the measured difference was typically a third of that, so a ranking of metals is the calculation's, and may not hold in real contacts. The 25 electron barriers that were calculated at 0.6 eV or less, with 1.5 eV or more for holes, were 0.5 eV too low on average. About a fifth of the library was added after this comparison: most of its magnets, ordered alloys and semimetals, every crystal of over 24 atoms, and those with Pr, Nd or a noble gas. Eleven electron barriers with those metals, seven of them Cr's, were then 0.77 eV off, or 0.43 without Cr on BN, which was 2.2 eV too low. Three more were stopped unfinished.", "properties": {"electron barrier": {"bar": "missed, with an error in a change of substrate of 0.63 eV, against a bar of 0.40 and 1.31 for predicting no change", "least_change_taken_as_resolved": "0.65 eV"}, "hole barrier": {"bar": "missed, with an error in a change of substrate of 0.80 eV, against a bar of 0.40 and 1.71 for predicting no change", "least_change_taken_as_resolved": "0.8 eV"}}, "failed": {"a barrier's change between two metals on one substrate": "an error of 0.44 eV, against a bar of 0.40 and 0.38 for predicting no change", "work of separation": "an error in a change of 1.04 J/m², against a bar of 0.45 and 0.54 for predicting no change"}}, "known_limit": "Against measurements of liquid metals on crystals with a gap, this method's works of separation did worse than predicting no change. They are those of ideal, clean faces, and can be many times the measured ones, above all on diamond, SiC and nitrides.", "warnings": ["Under this face, HfZrO₄'s ordered cell has planes with unlike shares of Hf and Zr, where a random alloy's are alike. So its bare levels and the values belong to this ordering and ending, and needn't be the alloy's.", "HfZrO₄ is a small ordered cell, which stands for a crystal whose mixed atoms are usually disordered. Its gap and band edges may differ from a random one's by a few tenths of an eV.", "Nothing tests how far the two crystals would react in time, or whether this interface could be grown. Other faces, endings or oxygen contents can give very different values."], "caution": "Some of these results are doubtful; see the notes after them.", "substrate": {"formula": "HfZrO4", "space_group": "P-1", "lattice_lengths_A": [5.118, 5.194, 5.295], "face": "(101)", "cells_in_the_ending": 1, "outer_planes_before_relaxing": "O, HfO at 0.7 Å, HfO at 1.1 Å, O₂ at 1.9 Å (the cut goes through a plane of O₂, and leaves it partly filled, with O)", "on_the_relaxed_bare_face": "each element's outermost atom lies at a depth of 0.0 Å for O, 1.0 Å for Hf and 2.6 Å for Zr", "hse06_gap_eV": 5.37, "r2scan_rvv10_gap_without_spin_orbit_coupling_eV": 4.29, "spin_orbit_coupling_included": true, "bare_ionisation_energy_eV": 7.59, "bare_electron_affinity_eV": 2.22}, "film": {"formula": "Ni3B", "space_group": "Pnma", "lattice_lengths_A": [5.139, 6.54, 4.328], "face": "(001)", "cells_in_the_ending": 1, "outer_planes_before_relaxing": "B, NiB at 0.7 Å, Ni₂ at 0.9 Å, Ni₃ at 1.8 Å", "on_the_relaxed_bare_face": "each element's outermost atom lies at a depth of 0.0 Å for B and 0.4 Å for Ni", "note": "The lattice lengths are the unstrained crystal's, and the bare levels the strained film's.", "bare_work_function_eV": 5.31}, "fit": "1 cell of Ni₃B(001) on 1 of HfZrO₄(101), with [100] along [010], in 35.0 Å² and 108 atoms; the film is strained by +3.0% and +1.1% in the plane and −2.0% along its normal", "values": {"electron_barrier_eV": 1.56, "hole_barrier_eV": 3.81, "work_of_separation_J_per_m2": 2.23, "shortest_distance_across_A": 1.34, "interface_dipole_eV": 1.52}, "standard_errors": {"work_of_separation_J_per_m2": 0.04, "electron_barrier_eV": 0.09, "hole_barrier_eV": 0.09, "interface_dipole_eV": 0.15, "shortest_distance_across_A": 0.04}, "definitions": {"electron_barrier_eV": "The substrate's conduction edge less the Fermi level.", "hole_barrier_eV": "The Fermi level less the substrate's valence edge.", "work_of_separation_J_per_m2": "The energy to part the interface into two relaxed slabs, with the film still strained.", "shortest_distance_across_A": "The shortest distance between an atom of the substrate and one of the film.", "interface_dipole_eV": "How far joining raises the film's levels against the substrate's, from where a common vacuum level puts them.", "standard_errors": "Rough allowances for tied endings, a field in a slab, charge in r²SCAN's bands or a semimetal's gap on the k-mesh. They aren't statistical, and leave out the method's own error."}, "search": ["the learned potential PET-MAD, with D3's dispersion, relaxed 96 placings of 6 pairs of endings, and has a work of separation of 2.31 J/m² for this one", "HfZrO₄ ends, before relaxing and in one cell of its face, in O, HfO at 0.7 Å, HfO at 1.1 Å, O₂ at 1.9 Å (the cut goes through a plane of O₂, and leaves it partly filled, with O)", "Ni₃B ends, before relaxing and in one cell of its face, in B, NiB at 0.7 Å, Ni₂ at 0.9 Å, Ni₃ at 1.8 Å", "HfZrO₄'s indices are on its ordered cell's axes, and its (101) is the (-101) face of its parent baddeleyite"], "other_endings": ["in the same DFT with HfZrO₄ ending in O, ZrO at 0.7 Å, ZrO at 1.1 Å, O₂ at 1.9 Å (the cut goes through a plane of O₂, and leaves it partly filled, with O), which ranks 0.09 J/m² behind: electron barrier 1.39 eV, hole barrier 3.98 eV, dipole +1.82 eV and work of separation 2.14 J/m², with a bare ionisation energy of 7.47 eV for HfZrO₄ and B–O nearest across (its joined cell's furthest atom, of O, moved 0.44 Å)", "in the same DFT with HfZrO₄ ending in O, ZrO at 0.7 Å, ZrO at 1.1 Å, O₂ at 1.9 Å (the cut goes through a plane of O₂, and leaves it partly filled, with O) and Ni₃B ending in NiB, Ni₂ at 0.4 Å, Ni₃ at 1.3 Å, B at 1.6 Å, which ranks 0.18 J/m² behind: electron barrier 2.05 eV, hole barrier 3.32 eV, dipole +0.96 eV and work of separation 1.80 J/m², with a bare ionisation energy of 7.47 eV for HfZrO₄, a bare work function of 5.11 eV for Ni₃B and B–O nearest across (its joined cell's furthest atom, of O, moved 0.50 Å)", "another pair of endings ties with the first, in this ranking or in the potential's alone, so its values could have come first"], "bonding": "shortest distance across 1.34 Å (B–O, the film's atom first); contacts within 1.17 times their covalent radii and 0.7 Å of both atoms' shortest: B–O 5.7 per nm² at 1.34–1.45 Å, Ni–Hf 17.1 per nm² at 2.68–3.38 Å", "structure": {"cell_A": [[5.194, 0.0, 0.0], [0.001, 6.738, 0.0], [0.0, 0.0, 46.08]], "symbols": "O Zr O O Zr O O Hf O O Hf O O Zr O O Zr O O Hf O O Hf O O Zr O O Zr O O Hf O O Hf O O Zr O O Zr O O Hf O O Hf O O Zr O O Zr O O Hf O O Hf O Ni Ni Ni Ni Ni Ni B B Ni Ni Ni Ni Ni Ni B B Ni Ni Ni Ni Ni Ni B B Ni Ni Ni Ni Ni Ni B B Ni Ni Ni Ni Ni Ni B B Ni Ni Ni Ni Ni Ni B B", "substrate_atoms": 60, "positions_from_the_learned_potential_A": [[4.85, 0.86, 6.8], [5.08, 5.8, 7.75], [4.02, 3.84, 7.72], [1.3, 4.19, 7.94], [0.15, 2.32, 8.12], [1.01, 0.34, 8.79], [3.56, 6.02, 8.98], [2.81, 4.04, 9.42], [3.92, 2.04, 9.63], [1.41, 2.52, 9.96], [2.45, 0.57, 10.17], [1.79, 5.34, 10.7], [4.36, 4.21, 10.89], [5.02, 2.32, 11.56], [3.99, 0.32, 11.71], [1.32, 0.79, 11.96], [0.27, 5.52, 12.06], [0.92, 3.59, 12.73], [3.5, 2.49, 12.92], [2.85, 0.53, 13.53], [3.89, 5.29, 13.68], [1.4, 5.77, 13.94], [2.43, 3.79, 14.09], [1.78, 1.84, 14.7], [4.37, 0.73, 14.89], [5.01, 5.52, 15.53], [3.96, 3.54, 15.67], [1.31, 4.02, 15.92], [0.26, 2.03, 16.06], [0.9, 0.09, 16.7], [3.49, 5.72, 16.89], [2.84, 3.77, 17.5], [3.88, 1.78, 17.65], [1.38, 2.27, 17.91], [2.42, 0.28, 18.05], [1.77, 5.07, 18.67], [4.35, 3.96, 18.86], [5.0, 2.02, 19.5], [3.95, 0.03, 19.64], [1.3, 0.51, 19.88], [0.25, 5.27, 20.02], [0.89, 3.32, 20.67], [3.48, 2.21, 20.86], [2.82, 0.26, 21.45], [3.87, 5.03, 21.64], [1.35, 5.5, 21.9], [2.4, 3.51, 22.0], [1.72, 1.58, 22.6], [4.3, 0.44, 22.87], [5.02, 5.27, 23.48], [3.98, 3.34, 23.62], [1.36, 3.73, 23.89], [0.21, 1.76, 23.98], [0.94, 6.63, 24.59], [3.59, 5.4, 25.05], [2.87, 3.47, 25.44], [3.71, 1.55, 25.41], [1.25, 2.05, 25.93], [2.41, 0.1, 25.97], [1.46, 4.78, 26.34], [2.36, 1.94, 39.28], [1.0, 6.54, 39.25], [1.0, 4.07, 39.25], [3.73, 6.57, 38.6], [3.73, 4.04, 38.6], [0.03, 1.94, 38.45], [2.17, 5.31, 38.25], [3.4, 1.93, 37.67], [0.32, 5.3, 37.29], [1.85, 0.66, 37.24], [1.85, 3.2, 37.24], [4.43, 0.67, 36.46], [4.43, 3.2, 36.46], [2.92, 5.3, 36.36], [0.78, 1.93, 36.08], [4.75, 5.3, 35.47], [2.62, 1.93, 35.24], [1.1, 6.56, 35.14], [1.09, 4.04, 35.14], [3.68, 6.56, 34.33], [3.68, 4.04, 34.33], [0.01, 1.93, 34.23], [2.15, 5.3, 33.97], [3.36, 1.93, 33.38], [0.3, 5.3, 33.12], [1.83, 0.67, 33.02], [1.83, 3.19, 33.02], [4.42, 0.66, 32.2], [4.42, 3.19, 32.22], [2.91, 5.31, 32.13], [0.76, 1.93, 31.88], [4.74, 5.32, 31.27], [2.59, 1.94, 31.0], [1.1, 6.58, 30.89], [1.09, 4.05, 30.91], [3.62, 6.59, 30.08], [3.62, 4.02, 30.13], [0.01, 1.92, 30.04], [2.12, 5.31, 29.68], [3.36, 1.87, 29.16], [0.24, 5.34, 28.97], [1.81, 0.65, 28.57], [1.81, 3.15, 28.72], [4.54, 0.72, 27.99], [4.52, 3.22, 28.03], [3.18, 5.28, 28.01], [0.81, 1.99, 27.32], [0.71, 4.4, 27.38]], "relaxed_positions_A": [[4.85, 0.86, 6.8], [5.08, 5.8, 7.75], [4.02, 3.84, 7.72], [1.3, 4.19, 7.94], [0.15, 2.32, 8.12], [1.01, 0.34, 8.79], [3.56, 6.02, 8.98], [2.81, 4.04, 9.42], [3.92, 2.04, 9.63], [1.41, 2.52, 9.96], [2.45, 0.57, 10.17], [1.79, 5.34, 10.7], [4.36, 4.21, 10.89], [5.02, 2.32, 11.56], [3.99, 0.32, 11.71], [1.32, 0.79, 11.96], [0.27, 5.52, 12.06], [0.92, 3.59, 12.73], [3.5, 2.49, 12.92], [2.85, 0.53, 13.53], [3.89, 5.29, 13.68], [1.4, 5.77, 13.94], [2.43, 3.79, 14.09], [1.78, 1.84, 14.7], [4.37, 0.73, 14.89], [5.01, 5.52, 15.53], [3.96, 3.54, 15.67], [1.31, 4.02, 15.92], [0.26, 2.03, 16.06], [0.9, 0.09, 16.7], [3.49, 5.72, 16.89], [2.84, 3.77, 17.5], [3.88, 1.78, 17.65], [1.38, 2.27, 17.91], [2.42, 0.28, 18.05], [1.77, 5.07, 18.67], [4.35, 3.96, 18.86], [5.0, 2.02, 19.5], [3.95, 0.03, 19.64], [1.3, 0.51, 19.88], [0.25, 5.27, 20.02], [0.89, 3.32, 20.67], [3.48, 2.21, 20.86], [2.82, 0.26, 21.47], [3.88, 5.02, 21.64], [1.37, 5.5, 21.88], [2.4, 3.52, 22.02], [1.73, 1.57, 22.6], [4.32, 0.44, 22.85], [5.02, 5.27, 23.5], [3.96, 3.34, 23.62], [1.33, 3.71, 23.87], [0.2, 1.77, 23.99], [0.94, 6.63, 24.57], [3.58, 5.4, 25.02], [2.87, 3.47, 25.48], [3.7, 1.54, 25.39], [1.25, 2.04, 25.94], [2.41, 0.09, 25.97], [1.39, 4.78, 26.26], [2.35, 1.95, 39.27], [0.99, 6.55, 39.24], [1.0, 4.08, 39.24], [3.73, 6.59, 38.59], [3.73, 4.05, 38.59], [0.03, 1.95, 38.44], [2.17, 5.32, 38.23], [3.4, 1.94, 37.66], [0.31, 5.31, 37.28], [1.85, 0.67, 37.23], [1.85, 3.21, 37.23], [4.42, 0.68, 36.44], [4.42, 3.21, 36.45], [2.92, 5.31, 36.35], [0.77, 1.94, 36.06], [4.75, 5.31, 35.46], [2.61, 1.94, 35.22], [1.09, 6.58, 35.13], [1.09, 4.05, 35.13], [3.68, 6.57, 34.32], [3.68, 4.05, 34.32], [0.01, 1.94, 34.22], [2.15, 5.31, 33.96], [3.36, 1.94, 33.37], [0.3, 5.31, 33.11], [1.82, 0.68, 33.01], [1.82, 3.21, 33.01], [4.42, 0.68, 32.2], [4.42, 3.2, 32.21], [2.9, 5.32, 32.12], [0.76, 1.94, 31.86], [4.74, 5.33, 31.25], [2.59, 1.95, 30.99], [1.09, 6.59, 30.87], [1.08, 4.06, 30.89], [3.62, 6.6, 30.09], [3.62, 4.02, 30.12], [0.01, 1.94, 30.03], [2.13, 5.32, 29.67], [3.35, 1.89, 29.13], [0.25, 5.34, 28.96], [1.82, 0.66, 28.56], [1.8, 3.19, 28.67], [4.54, 0.72, 28.01], [4.5, 3.22, 27.99], [3.22, 5.3, 28.02], [0.79, 1.98, 27.31], [0.68, 4.43, 27.34]], "largest_force_eV_per_A": 0.058}, "notes_on_the_results": {"warnings": ["HfZrO₄'s bare levels, and so the dipole, are those of its partly filled plane, and may be far from a real surface's. So may the line-up, where the crystals hardly bond.", "The joined cell has rearranged, moving an atom of B in Ni₃B by 1.5 Å, and another search could end elsewhere.", "The crystals have begun to react or mix, and the values include that. These atoms have lost at least half of their shortest bonds to their own crystal, and are bonded to the other: 1 Ni of Ni₃B (from B to Hf)."]}, "run_times": ["structure search with the learned potential PET-MAD and D3 (108 atoms): 426 s on 16 vCPUs (AMD EPYC).", "r²SCAN+rVV10 potentials and edges of a bulk crystal in our DFT code (12 atoms): 6 s on 16 vCPUs (AMD EPYC).", "HSE06 band edges of a bulk crystal in our DFT code (12 atoms): 9 s on 16 vCPUs (AMD EPYC).", "r²SCAN+rVV10 relaxation of a slab in our DFT code, 7 runs (48 to 108 atoms): 69 to 727 s each on 16 vCPUs (AMD EPYC, Intel Xeon).", "r²SCAN+rVV10 single point of a slab in our DFT code, 7 runs (48 to 108 atoms): 50 to 316 s each on 16 vCPUs (AMD EPYC, Intel Xeon)."]}